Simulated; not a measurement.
{"series": "Adsorption of GaEt3 on fluorinated crystalline oxides", "what_changes": "the oxide", "about": "These values are gathered from the members' own records, and the series may have further members that aren't given here. A pair of members is compared in the methods that have both. The methods disagree on it if two put it in opposite orders, each by more than any stated margin, and it's otherwise too close to tell if one is within that margin. Signs are counted likewise. A percentage is null where the mean size is within the margin. Agreement between methods doesn't show that they're right.", "quantities": [{"quantity": "adsorption energy, in eV", "methods_and_checks": ["Plane-wave PAW DFT, with one adsorbate in a periodic slab's cell. A learned potential proposed the poses, r²SCAN+rVV10 relaxed the best, and the other functionals took its lowest structure, which they relaxed again on metals and left as it was elsewhere, so another form may be lower in them. Each value is for the lowest structure found in which the adsorbate stays whole, counted from the clean slab and the free adsorbate, and is negative for binding. A member that reacted in every start, or in effect in its lowest structure, is missing. Reactions weren't searched for and no barrier was calculated, so a member with no remark on a lower product may be only metastable too. Members can also differ in their cell, as each one's coverage shows, and unlike surfaces in their slab's thickness and in how fully they're ended."], "members": [{"member": "fluorinated α-Al₂O₃(0001), with 15.3 bridging F per nm²", "note": "0.7 per nm²; no bond to the surface; its class is unchecked against measurements", "r²SCAN+rVV10": -0.58, "rev-vdW-DF2": -0.49, "RPBE-D3": -0.59, "HSE06-D3": -0.7, "ωB97M-V": -0.63}, {"member": "α-cristobalite SiO₂(101) with 4.9 F per nm²", "note": "0.6 per nm²; no bond to the surface; its class is unchecked against measurements", "r²SCAN+rVV10": -0.61, "rev-vdW-DF2": -0.49, "RPBE-D3": -0.5, "HSE06-D3": -0.62, "ωB97M-V": -0.63}, {"member": "fluorinated anatase TiO₂(101), with 5.2 terminal F and 5.2 bridging F per nm²", "note": "0.9 per nm²; Ga bonded to the surface's F at 1.98 Å, with 1 Ga–C bond much stretched; on a denser k-mesh than usual; this state may have a partly filled band, so its energy may depend more than usual on the coverage; its class is unchecked against measurements; its own record has a doubt", "r²SCAN+rVV10": -1.1, "rev-vdW-DF2": -0.9, "RPBE-D3": -0.91}, {"member": "fluorinated wurtzite ZnO(10-10), with 11.9 F per nm²", "note": "0.7 per nm²; C bonded to the surface's Zn at 2.00 Å, with 1 Ga–C bond much stretched, with 1 Zn–O bond of the slab opened; counted from a metastable form of the clean slab; the search also met a lower product of a reaction, at -1.92 eV in r²SCAN+rVV10; its class is unchecked against measurements; its own record has a doubt", "rev-vdW-DF2": -1.12, "RPBE-D3": -1.08, "HSE06-D3": -1.17, "ωB97M-V": -1.2}, {"member": "fluorinated β-Ga₂O₃(010), with 2.9 terminal F and 8.7 bridging F per nm²", "note": "0.7 per nm²; Ga bonded to the surface's F at 2.11 Å; counted from a metastable form of the clean slab; the search also met a lower product of a reaction, at -3.10 eV in r²SCAN+rVV10; its class is unchecked against measurements", "r²SCAN+rVV10": -1.39, "rev-vdW-DF2": -1.03, "RPBE-D3": -0.81, "HSE06-D3": -1.16, "ωB97M-V": -1.2}, {"member": "fluorinated bixbyite Y₂O₃(111), with 3.1 bridging F per nm²", "note": "0.5 per nm²; Ga bonded to the surface's O at 1.96 Å; its class is unchecked against measurements", "r²SCAN+rVV10": -1.98, "rev-vdW-DF2": -1.54, "RPBE-D3": -1.44, "HSE06-D3": -2.14, "ωB97M-V": -1.99}, {"member": "fluorinated monoclinic ZrO₂(-111), with 18.0 F per nm²", "note": "0.8 per nm²; H partly bonded to the surface's Zr at 2.48 Å; counted from a metastable form of the clean slab; its class is unchecked against measurements", "r²SCAN+rVV10": -0.77, "rev-vdW-DF2": -0.56, "RPBE-D3": -0.54, "HSE06-D3": -0.84, "ωB97M-V": -0.8}, {"member": "fluorinated bixbyite In₂O₃(111), with 3.4 bridging F per nm²", "note": "0.6 per nm²; Ga bonded to the surface's O at 2.05 Å; the search also met a lower product of a reaction, at -2.15 eV in r²SCAN+rVV10; that product may have a partly filled band, so its energy may depend more than usual on the coverage; its class is unchecked against measurements; its own record has a doubt", "r²SCAN+rVV10": -1.43, "rev-vdW-DF2": -1.02, "RPBE-D3": -0.85, "HSE06-D3": -1.45, "ωB97M-V": -1.4}, {"member": "fluorinated rutile SnO₂(110), with 4.7 terminal F and 4.7 bridging F per nm²", "note": "0.8 per nm²; Ga bonded to the surface's F at 2.00 Å; on a denser k-mesh than usual; this state may have a partly filled band, so its energy may depend more than usual on the coverage; the search also met a lower product of a reaction, at -2.52 eV in r²SCAN+rVV10; that product may have a partly filled band, so its energy may depend more than usual on the coverage; its class is unchecked against measurements; its own record has a doubt", "r²SCAN+rVV10": -1.6, "rev-vdW-DF2": -1.77, "RPBE-D3": -1.64}, {"member": "fluorinated monoclinic HfO₂(-111), with 18.3 F per nm²", "note": "0.8 per nm²; Ga partly bonded to the surface's F at 2.33 Å; counted from a metastable form of the clean slab; its class is unchecked against measurements", "r²SCAN+rVV10": -0.78, "rev-vdW-DF2": -0.59, "RPBE-D3": -0.62, "HSE06-D3": -0.87, "ωB97M-V": -0.82}]}]}